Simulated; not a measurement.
{"series": "Core-level shifts of C in zinc-blende AlAs", "what_changes": "its site, its partner and the charge", "about": "These values are gathered from the members' own records, and the series may have further members that aren't given here. A pair of members is compared in the methods that have both. The methods disagree on it if two put it in opposite orders, each by more than any stated margin, and it's otherwise too close to tell if one is within that margin. Signs are counted likewise. A percentage is null where the mean size is within the margin. Agreement between methods doesn't show that they're right.", "quantities": [{"quantity": "its C 1s shift, against the line of C_As(-1) in the same crystal, in eV", "methods_and_checks": ["Each is a ΔSCF shift in VASP, with a whole core hole, on r²SCAN's structure in a cell of 216 sites, and is positive for a higher binding energy. A small v is a vacancy. This method missed its lab check: r²SCAN's shifts of hosts' atoms were a mean 56% off those measured for the same bonds at surfaces, at interfaces and in films, mostly too large at charged defects and too small at neutral ones, and its shifts of guests were 89% off. That of Si–H in silicon had the wrong sign, and no metal's line was checked. With one k-point, atoms that should be alike beside a deep defect in silicon can differ in their places and shifts, and the most shifted of them is the one given. This host has shown the same error."], "members": [{"member": "C_As–H_i(-2)", "note": "The C has 4 Al at 1.97 to 2.02 Å.", "r²SCAN": -0.77, "HSE06": -0.77, "PBEsol": -0.7}, {"member": "C_As–H_i(0)", "note": "The C has 1 H at 1.13 Å and 3 Al at 2.02 Å.", "r²SCAN": 0.7, "HSE06": 0.67, "PBEsol": 0.59}, {"member": "C_As–O_As(0)", "note": "The C has 4 Al at 1.94 to 2.03 Å.", "r²SCAN": 0.46, "HSE06": 0.45, "PBEsol": 0.41}, {"member": "C_As–Si_Al(0)", "note": "The C has 1 Si at 1.90 Å and 3 Al at 2.08 Å.", "r²SCAN": 0.99, "HSE06": 0.99, "PBEsol": 0.91}, {"member": "C_As–Te_As(0)", "note": "The C has 4 Al at 1.99 to 2.02 Å.", "r²SCAN": 0.36, "HSE06": 0.36, "PBEsol": 0.34}, {"member": "C_As–v_As(+2)", "note": "The C has 4 Al at 1.95 to 2.05 Å.", "r²SCAN": 0.99, "HSE06": 1.0, "PBEsol": 0.93}, {"member": "C_As–v_As(0)", "note": "The C has 4 Al at 1.95 to 2.04 Å.", "r²SCAN": 0.46, "HSE06": 0.45, "PBEsol": 0.41}], "agreement": {"margin": 0.1, "all methods": {"on_each_member's_sign": {"agree": 7, "disagree": 0}, "on_each_pair's_order": {"agree": 17, "disagree": 0, "too_close_to_tell": 4}}, "HSE06 against r²SCAN": {"on_each_member's_sign": {"agree": 7, "disagree": 0}, "on_each_pair's_order": {"agree": 17, "disagree": 0, "too_close_to_tell": 4}, "mean_difference": -0.00571, "mean_absolute_difference_as_percent_of_the_mean_size": 1.3, "mean_absolute_difference_in_changes_between_members_as_percent_of_their_mean_size": 2.2}, "PBEsol against r²SCAN": {"on_each_member's_sign": {"agree": 7, "disagree": 0}, "on_each_pair's_order": {"agree": 17, "disagree": 0, "too_close_to_tell": 4}, "mean_difference": -0.0429, "mean_absolute_difference_as_percent_of_the_mean_size": 9.3, "mean_absolute_difference_in_changes_between_members_as_percent_of_their_mean_size": 9.9}}}]}